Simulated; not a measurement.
{"formula": "K2MgSi4O10", "space_group": "P-1", "property": "Bader charges", "method": {"name": "r²SCAN, with Bader's analysis of the density", "program": "our DFT code", "known_error": "In our tests on over 100 crystals, our DFT code's and VASP's mean charges of an element differed by 0.01 e in the median, and by about 0.3 e at most, in perchlorates, where our DFT code's match a calculation with all the electrons."}, "notes": ["A Bader charge is not an oxidation state: in a salt it's usually smaller, and in an alloy it also counts how the atoms share the space.", "Our own script averages the atoms' charges, and gives any maximum of the density on a bond between two like atoms of a non-metal or metalloid to those atoms.", "The remaining notes are on the crystal's structure and ground state.", "The gap in r²SCAN is typically 20 to 30% too narrow, by our tests."], "structure": {"cell": {"a": 7.111, "b": 8.207, "c": 9.93, "alpha": 105.16, "beta": 101.78, "gamma": 112.68}, "sites": [["K", "2i", 0.1778, 0.3113, 0.4974], ["K", "2i", 0.2345, 0.7321, 0.9172], ["Mg", "2i", 0.2392, 0.1866, 0.0888], ["Si", "2i", 0.1125, 0.8769, 0.2389], ["Si", "2i", 0.2759, 0.5984, 0.2862], ["Si", "2i", 0.3082, 0.1268, 0.7609], ["Si", "2i", 0.4285, 0.8135, 0.6308], ["O", "2i", 0.0764, 0.1255, 0.689], ["O", "2i", 0.0806, 0.926, 0.0941], ["O", "2i", 0.1123, 0.6702, 0.206], ["O", "2i", 0.176, 0.3756, 0.2113], ["O", "2i", 0.276, 0.9168, 0.6628], ["O", "2i", 0.2935, 0.6544, 0.4612], ["O", "2i", 0.342, 0.0338, 0.3725], ["O", "2i", 0.3688, 0.1667, 0.9317], ["O", "2i", 0.4694, 0.718, 0.7446], ["O", "2i", 0.4824, 0.2849, 0.7179]], "relaxed_in": "r²SCAN", "starting_structure": "a guess, made by putting other elements into another crystal's structure, and relaxing or resizing it with learned potentials"}, "values": {"mean_charges_e": {"K": 0.88, "Mg": 1.77, "Si": 3.33, "O": -1.69}, "mean_basin_volumes_Å3": {"K": 20.3, "Mg": 5.1, "Si": 2.8, "O": 18.0}}, "ground_state": {"method": "r²SCAN", "program": "our DFT code", "energy_above_hull_meV_per_atom": 0, "magnetic_order": "none"}, "notes_on_the_results": {"notes": ["The basins leave out 3% of the cell, where the density is under 0.001 electrons per bohr³."]}, "run_times": {"this_property": ["Our DFT code, r²SCAN single point with Bader charges (34 atoms, 96 k-points): 38 s on 16 vCPUs (Intel Xeon)."]}}